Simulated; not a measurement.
{"series": "added HX (7.5 per nm², or 1 for each (1×1) cell of the unreconstructed face), on bare hexagonal La₂O₃(0001)", "what_changes": "the halogen X", "about": "These values are gathered from the members' own records, and the series may have further members that aren't given here. A pair of members is compared in the methods that have both. The methods disagree on it if two put it in opposite orders, each by more than any stated margin, and it's otherwise too close to tell if one is within that margin. Signs are counted likewise. A percentage is null where the mean size is within the margin. Agreement between methods doesn't show that they're right.", "quantities": [{"quantity": "the mean energy of HX(g) → HX(surface, split or whole), in eV", "methods_and_checks": ["r²SCAN+rVV10, on the lowest structures that a search on learned potentials and DFT's relaxations found. A mean or a change counts from the starting surface. RPBE, rev-vdW-DF2 and HSE06 are single points on the r²SCAN+rVV10 structures and lattice, and of those only rev-vdW-DF2 has dispersion. The cell keeps the untreated lattice, so a modified layer can be strained. Energies have no zero-point, thermal or spin–orbit terms, and none is a barrier. These values haven't been checked against measurements."], "members": [{"member": "F", "note": "Back bonds broken in the cell: 42. Added atoms that lie beneath a neighbour, other than H on N, O or a halogen: 9. Atoms other than H, N, O, S and halogens that lie over 1.2 Å from the starting places that they best match: 9 La (up to 2.3 Å). With so many moved, another matching of the atoms could give far fewer broken and new bonds. Still whole: 0 of the 9 HF. New bonds among the surface's own atoms: 24 La–O.", "r²SCAN+rVV10": -2.65, "RPBE": -2.03, "rev-vdW-DF2": -2.39, "HSE06": -2.49}, {"member": "Cl", "note": "Back bonds broken in the cell: 28. Added atoms that lie beneath a neighbour, other than H on N, O or a halogen: 3. Atoms other than H, N, O, S and halogens that lie over 1.2 Å from the starting places that they best match: 9 La (up to 3.0 Å; 4 lifted by over 1.5 Å, and at most 2.2). With so many moved, another matching of the atoms could give far fewer broken and new bonds. Still whole: 0 of the 9 HCl. New bonds among the surface's own atoms: 7 La–O.", "r²SCAN+rVV10": -2.25, "RPBE": -1.64, "rev-vdW-DF2": -2.01, "HSE06": -2.11}, {"member": "Br", "note": "Back bonds broken in the cell: 35. Added atoms that lie beneath a neighbour, other than H on N, O or a halogen: 4. Atoms other than H, N, O, S and halogens that lie over 1.2 Å from the starting places that they best match: 9 La (up to 4.6 Å; 5 lifted by over 1.5 Å, and at most 3.5). With so many moved, another matching of the atoms could give far fewer broken and new bonds. Still whole: 0 of the 9 HBr. New bonds among the surface's own atoms: 11 La–O.", "r²SCAN+rVV10": -2.3, "RPBE": -1.76, "rev-vdW-DF2": -2.04, "HSE06": -2.2}], "agreement": {"margin": 0.03, "all methods": {"on_each_member's_sign": {"agree": 3, "disagree": 0}, "on_each_pair's_order": {"agree": 2, "disagree": 0, "too_close_to_tell": 1}}, "RPBE against r²SCAN+rVV10": {"on_each_member's_sign": {"agree": 3, "disagree": 0}, "on_each_pair's_order": {"agree": 3, "disagree": 0}, "mean_difference": 0.59, "mean_absolute_difference_as_percent_of_the_mean_size": 24.6, "mean_absolute_difference_in_changes_between_members_as_percent_of_their_mean_size": 20.0}, "rev-vdW-DF2 against r²SCAN+rVV10": {"on_each_member's_sign": {"agree": 3, "disagree": 0}, "on_each_pair's_order": {"agree": 2, "disagree": 0, "too_close_to_tell": 1}, "mean_difference": 0.253, "mean_absolute_difference_as_percent_of_the_mean_size": 10.6, "mean_absolute_difference_in_changes_between_members_as_percent_of_their_mean_size": 5.0}, "HSE06 against r²SCAN+rVV10": {"on_each_member's_sign": {"agree": 3, "disagree": 0}, "on_each_pair's_order": {"agree": 3, "disagree": 0}, "mean_difference": 0.133, "mean_absolute_difference_as_percent_of_the_mean_size": 5.6, "mean_absolute_difference_in_changes_between_members_as_percent_of_their_mean_size": 15.0}}}, {"quantity": "the rise of the vacuum level over the slab's inside, in eV", "methods_and_checks": ["r²SCAN+rVV10, on the lowest structures that a search on learned potentials and DFT's relaxations found. A mean or a change counts from the starting surface. RPBE, rev-vdW-DF2 and HSE06 are single points on the r²SCAN+rVV10 structures and lattice, and of those only rev-vdW-DF2 has dispersion. The cell keeps the untreated lattice, so a modified layer can be strained. Energies have no zero-point, thermal or spin–orbit terms, and none is a barrier. These values haven't been checked against measurements. A rebuilt layer's shift of levels depends on the structure that its search ended in, which all the methods share. In 76 such layers a second search moved it by a mean 22% (0.24 eV) in r²SCAN+rVV10, and by up to 2 eV, with a change of sign. It moved 78 plain overlayers' shifts by a mean 4%, and seven of those by 0.05 to 0.5 eV."], "members": [{"member": "F", "r²SCAN+rVV10": -2.14, "RPBE": -1.94, "rev-vdW-DF2": -2.11, "HSE06": -2.2}, {"member": "Cl", "r²SCAN+rVV10": 0.73, "RPBE": 0.8, "rev-vdW-DF2": 0.67, "HSE06": 0.7}, {"member": "Br", "r²SCAN+rVV10": 0.7, "RPBE": 0.73, "rev-vdW-DF2": 0.61, "HSE06": 0.69}], "agreement": {"margin": 0.03, "all methods": {"on_each_member's_sign": {"agree": 3, "disagree": 0}, "on_each_pair's_order": {"agree": 2, "disagree": 0, "too_close_to_tell": 1}}, "RPBE against r²SCAN+rVV10": {"on_each_member's_sign": {"agree": 3, "disagree": 0}, "on_each_pair's_order": {"agree": 2, "disagree": 0, "too_close_to_tell": 1}, "mean_difference": 0.1, "mean_absolute_difference_as_percent_of_the_mean_size": 8.4, "mean_absolute_difference_in_changes_between_members_as_percent_of_their_mean_size": 5.9}, "rev-vdW-DF2 against r²SCAN+rVV10": {"on_each_member's_sign": {"agree": 3, "disagree": 0}, "on_each_pair's_order": {"agree": 2, "disagree": 0, "too_close_to_tell": 1}, "mean_difference": -0.04, "mean_absolute_difference_as_percent_of_the_mean_size": 5.0, "mean_absolute_difference_in_changes_between_members_as_percent_of_their_mean_size": 4.2}, "HSE06 against r²SCAN+rVV10": {"on_each_member's_sign": {"agree": 3, "disagree": 0}, "on_each_pair's_order": {"agree": 2, "disagree": 0, "too_close_to_tell": 1}, "mean_difference": -0.0333, "mean_absolute_difference_as_percent_of_the_mean_size": 2.8, "mean_absolute_difference_in_changes_between_members_as_percent_of_their_mean_size": 1.7}}}, {"quantity": "the energy to take off LaX₃(g), in eV", "methods_and_checks": ["r²SCAN+rVV10. Each value is one local removal from the lowest structure that a search found, with ligands from within 5 Å. What stays behind was only relaxed, so a value is an upper bound, and can jump by several eV between members with the atom that was within reach and how well its hole heals. All the methods share those structures, so their agreement doesn't make such a jump a trend in etching. None has been checked against a measurement. RPBE, rev-vdW-DF2 and HSE06 are single points on the r²SCAN+rVV10 structures and lattice, and of those only rev-vdW-DF2 has dispersion. The cell keeps the untreated lattice, so a modified layer can be strained. Energies have no zero-point, thermal or spin–orbit terms, and none is a barrier."], "members": [{"member": "F", "note": "Bonds cut: 11 La–F and 6 La–O. It had 1 of its 3 ligands, and took 2 from other atoms.", "r²SCAN+rVV10": 8.53, "RPBE": 5.25, "rev-vdW-DF2": 7.56, "HSE06": 7.09}, {"member": "Cl", "note": "Bonds cut: 3 La–O and 7 La–Cl. It had 3 of its 3 ligands already.", "r²SCAN+rVV10": 7.1, "RPBE": 4.06, "rev-vdW-DF2": 6.49, "HSE06": 5.7}, {"member": "Br", "note": "Bonds cut: 5 La–O and 7 La–Br. It had 1 of its 3 ligands, and took 2 from other atoms.", "r²SCAN+rVV10": 7.16, "RPBE": 4.41, "rev-vdW-DF2": 6.52, "HSE06": 5.84}], "agreement": {"margin": 0.03, "all methods": {"on_each_member's_sign": {"agree": 3, "disagree": 0}, "on_each_pair's_order": {"agree": 2, "disagree": 0, "too_close_to_tell": 1}}, "RPBE against r²SCAN+rVV10": {"on_each_member's_sign": {"agree": 3, "disagree": 0}, "on_each_pair's_order": {"agree": 3, "disagree": 0}, "mean_difference": -3.02, "mean_absolute_difference_as_percent_of_the_mean_size": 39.8, "mean_absolute_difference_in_changes_between_members_as_percent_of_their_mean_size": 37.1}, "rev-vdW-DF2 against r²SCAN+rVV10": {"on_each_member's_sign": {"agree": 3, "disagree": 0}, "on_each_pair's_order": {"agree": 2, "disagree": 0, "too_close_to_tell": 1}, "mean_difference": -0.74, "mean_absolute_difference_as_percent_of_the_mean_size": 9.7, "mean_absolute_difference_in_changes_between_members_as_percent_of_their_mean_size": 25.2}, "HSE06 against r²SCAN+rVV10": {"on_each_member's_sign": {"agree": 3, "disagree": 0}, "on_each_pair's_order": {"agree": 3, "disagree": 0}, "mean_difference": -1.39, "mean_absolute_difference_as_percent_of_the_mean_size": 18.3, "mean_absolute_difference_in_changes_between_members_as_percent_of_their_mean_size": 8.4}}}, {"quantity": "the energy to take off H₂O(g), in eV", "methods_and_checks": ["r²SCAN+rVV10. Each value is one local removal from the lowest structure that a search found, with ligands from within 5 Å. What stays behind was only relaxed, so a value is an upper bound, and can jump by several eV between members with the atom that was within reach and how well its hole heals. All the methods share those structures, so their agreement doesn't make such a jump a trend in etching. None has been checked against a measurement. RPBE, rev-vdW-DF2 and HSE06 are single points on the r²SCAN+rVV10 structures and lattice, and of those only rev-vdW-DF2 has dispersion. The cell keeps the untreated lattice, so a modified layer can be strained. Energies have no zero-point, thermal or spin–orbit terms, and none is a barrier."], "members": [{"member": "F", "note": "Bonds cut: 1 O–H and 3 La–O. It had 1 of its 2 ligands, and took 1 from other atoms.", "r²SCAN+rVV10": 2.57, "RPBE": 1.85, "rev-vdW-DF2": 2.35, "HSE06": 2.29}, {"member": "Cl", "note": "Bonds cut: 2 O–H and 3 La–O. It had none of its 2 ligands, and took 2 from other atoms.", "r²SCAN+rVV10": 1.88, "RPBE": 1.16, "rev-vdW-DF2": 1.68, "HSE06": 1.6}, {"member": "Br", "note": "Bonds cut: 2 La–O and 1 O–H. It had 1 of its 2 ligands, and took 1 from other atoms.", "r²SCAN+rVV10": 1.66, "RPBE": 1.01, "rev-vdW-DF2": 1.48, "HSE06": 1.4}], "agreement": {"margin": 0.03, "all methods": {"on_each_member's_sign": {"agree": 3, "disagree": 0}, "on_each_pair's_order": {"agree": 3, "disagree": 0}}, "RPBE against r²SCAN+rVV10": {"on_each_member's_sign": {"agree": 3, "disagree": 0}, "on_each_pair's_order": {"agree": 3, "disagree": 0}, "mean_difference": -0.697, "mean_absolute_difference_as_percent_of_the_mean_size": 34.2, "mean_absolute_difference_in_changes_between_members_as_percent_of_their_mean_size": 7.7}, "rev-vdW-DF2 against r²SCAN+rVV10": {"on_each_member's_sign": {"agree": 3, "disagree": 0}, "on_each_pair's_order": {"agree": 3, "disagree": 0}, "mean_difference": -0.2, "mean_absolute_difference_as_percent_of_the_mean_size": 9.8, "mean_absolute_difference_in_changes_between_members_as_percent_of_their_mean_size": 4.4}, "HSE06 against r²SCAN+rVV10": {"on_each_member's_sign": {"agree": 3, "disagree": 0}, "on_each_pair's_order": {"agree": 3, "disagree": 0}, "mean_difference": -0.273, "mean_absolute_difference_as_percent_of_the_mean_size": 13.4, "mean_absolute_difference_in_changes_between_members_as_percent_of_their_mean_size": 2.2}}}]}